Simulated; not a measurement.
{"formula": "KRhP4O12", "space_group": "C2/m", "property": "effective masses", "method": {"name": "r²SCAN without spin–orbit coupling or phonons, as the bare bands' conductivity masses, averaged over each edge's carriers at 300 K", "program": "The DFT code and BoltzTraP2 26.3.1"}, "notes": ["A carrier's mass is the harmonic mean over directions.", "The distance to the next band is the least at one k-point, among the states within 0.1 eV of the edge.", "Values are capped at 50 mₑ. A heavier mass is only rough, and the interpolation's noise can make it far too light.", "Coordinates of k are in the reciprocal axes of the conventional cell.", "The remaining notes are on the crystal's structure and ground state.", "In our tests on compounds of Rh, Ir, Pd, Pt or Au with oxygen or a halogen, the gap in r²SCAN was typically 30 to 50% narrower than HSE06's, which may itself be too wide."], "caution": "Some of these results are doubtful; see the notes after them.", "values": {"electron_mass_mₑ": 7.7, "electron_masses_by_direction_mₑ": {"along c": 2.7, "along b": "over 50", "normal to the bc plane": "over 50"}, "electron_density_of_states_mass_mₑ": 12, "effective_density_of_conduction_states_at_300_K_per_cm3": 9.9e+20, "conduction_bottom_at": "zone-boundary point k = (0, 0, 0.5)", "distance_to_the_next_conduction_band_eV": 0.0, "hole_mass_mₑ": 9.4, "hole_masses_by_direction_mₑ": {"at 2° from a": 3.5, "along b": "over 50", "at 2° from the normal to the ab plane": "over 50"}, "hole_density_of_states_mass_mₑ": 15, "effective_density_of_valence_states_at_300_K_per_cm3": 1.4e+21, "valence_top_at": "near k = (0.08, 0, 0.26)", "distance_to_the_next_valence_band_eV": 0.0}, "structure": {"cell": {"a": 17.049, "b": 12.336, "c": 5.122, "beta": 101.88}, "sites": [["K", "4i", 0.0912, 0, 0.7425], ["Rh", "4e", 0.25, 0.25, 0], ["P", "8j", 0.0774, 0.2219, 0.1622], ["P", "8j", 0.1906, 0.3806, 0.4697], ["O", "4g", 0, 0.2847, 0], ["O", "4i", 0.3391, 0, 0.6182], ["O", "8j", 0.0544, 0.1242, 0.292], ["O", "8j", 0.1106, 0.3155, 0.3756], ["O", "8j", 0.1343, 0.2089, 0.9737], ["O", "8j", 0.2146, 0.3812, 0.7681], ["O", "8j", 0.2452, 0.1533, 0.6759]], "relaxed_in": "r²SCAN", "starting_structure": "a guess, made by putting other elements into another crystal's structure, and relaxing or resizing it with learned potentials"}, "ground_state": {"method": "r²SCAN", "program": "dft", "energy_above_hull_meV_per_atom": 0, "magnetic_order": "none"}, "notes_on_the_results": {"notes": ["Electrons, whose edge lies at the zone-boundary point k = (0, 0, 0.5): 2.66 mₑ along c, 71 along b and 5900 normal to the bc plane, with a harmonic mean of 7.70. Their density-of-states mass, with all bands and valleys, is 11.6 mₑ. At the edge's own wavevector, the next band lies 0.03 eV higher. Among the states within 0.1 eV of the edge, that vertical distance falls to zero.", "The valence band comes within 0.02 eV of its top at the zone-boundary point k = (0, 0, 0.5) too.", "Holes, whose edge lies at a point near k = (0.08, 0, 0.26): 3.48 mₑ at 2° from a, 53 along b and 73 at 2° from the normal to the ab plane, with a harmonic mean of 9.37. Their band comes within 0.02 eV of that edge at the zone-boundary point k = (0, 0, 0.5), where the gap counts as direct. Their density-of-states mass, with all bands and valleys, is 14.6 mₑ. At the edge's own wavevector, the next band lies 0.13 eV lower. Among the states within 0.1 eV of the edge, that vertical distance falls to zero.", "The gap of these bands, 2.40 eV, is well under HSE06's with spin–orbit coupling, 4.04, but HSE06 can overstate the gaps of such compounds, so either may be the nearer."], "on_the_method": {"known_error": "We have no test on bands as narrow as its electrons' and holes', whose masses depend strongly on the functional, and whose real carriers often hop as small polarons."}}, "run_times": {"this_property": ["r²SCAN single point with band energies, 5 runs (36 atoms, 24 k-points): from 19 s (bands at 251 k-points) to 72 s (bands at 320 k-points) on 16 vCPUs, summing to 3.9 min.", "r²SCAN single point with band energies (36 atoms, 24 k-points, bands at 1 k-point): 36 s on 4 vCPUs (Intel Xeon).", "BoltzTraP2, band interpolation and Boltzmann transport (36 atoms, 9 bands, 527 irreducible k-points): 4 s on 4 vCPUs (Intel Xeon).", "Together these used 65 vCPU-minutes."]}}